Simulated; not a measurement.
{"formula": "LiNb4O6", "space_group": "Pmmm", "property": "plasma frequency and Fermi velocity", "method": {"name": "r²SCAN", "program": "The DFT code and BoltzTraP2 26.3.1", "known_error": "In our tests on 28 metals, its plasma frequencies missed the measured ones by 13% in the median and were mostly too high, most of all in the magnets Fe and FeSn, at 1.7 and 2.6 times the measured."}, "notes": ["BoltzTraP2 interpolated the bands from 616 irreducible k-points. The sums over the Fermi surface are at 300 K, without spin–orbit coupling. The plasma frequency is Drude's, unscreened. All electrons are taken to have one mean free path λ, which isn't calculated. Correlations that make electrons heavier are left out."], "values": {"plasma_frequency_eV": 3.33, "rms_fermi_velocity_1e5_m_per_s": 4.69, "resistivity_times_mean_free_path_1e-16_ohm_m2": 21.7, "lowest_plasma_frequency_eV": 3.23, "highest_plasma_frequency_eV": 3.43, "resistivity_times_mean_free_path_along_best_axis_1e-16_ohm_m2": 20.6, "resistivity_times_mean_free_path_along_worst_axis_1e-16_ohm_m2": 23.4}, "structure": {"cell": {"a": 4.115, "b": 4.156, "c": 8.244}, "sites": [["Li", "1a", 0, 0, 0], ["Nb", "1c", 0, 0, 0.5], ["Nb", "1h", 0.5, 0.5, 0.5], ["Nb", "2r", 0, 0.5, 0.2436], ["O", "1d", 0.5, 0, 0.5], ["O", "1e", 0, 0.5, 0], ["O", "2q", 0, 0, 0.2416], ["O", "2t", 0.5, 0.5, 0.2478]], "relaxed_in": "r²SCAN", "starting_structure": "a guess, made by putting other elements into another crystal's structure, and relaxing or resizing it with learned potentials"}, "ground_state": {"method": "r²SCAN", "program": "dft", "energy_above_hull_meV_per_atom": 101, "magnetic_order": "none"}, "notes_on_the_results": {"notes": ["The plasma frequency is 3.43 eV along b, 3.33 along c and 3.23 along a, with a root mean square of 3.33. On their own k-mesh, these sums have 0.25 states per eV and atom at the Fermi level.", "The resistivity times λ is 20.6 × 10⁻¹⁶ Ω m² along c, 21.3 along b and 23.4 along a, with a harmonic mean of 21.7.", "The remaining notes are on the crystal's structure and ground state.", "The crystal's relaxation began in space group Pmm2 with 11 atoms in the primitive cell, and ended within 0.03 Å of the higher symmetry of space group Pmmm."]}, "run_times": {"this_property": ["r²SCAN single point with band energies, 5 runs (11 atoms, 320 k-points): from 11 s (bands at 107 k-points) to 29 s (bands at 616 k-points) on 16 vCPUs (AMD EPYC), summing to 89 s.", "BoltzTraP2, band interpolation and Boltzmann transport, 3 runs (11 atoms, 5 bands): from 4 s (107 irreducible k-points) to 6 s (616 irreducible k-points) on 4 vCPUs (AMD EPYC), summing to 15 s.", "Together these used 25 vCPU-minutes."]}}